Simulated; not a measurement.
{"formula": "Zr2Ni14Si3", "space_group": "R-3m", "property": "Bader charges", "method": {"name": "r²SCAN, with Bader's analysis of the density", "program": "our DFT code", "known_error": "In our tests on over 100 crystals, our DFT code's and VASP's mean charges of an element differed by 0.01 e in the median, and by about 0.3 e at most, in perchlorates, where our DFT code's match a calculation with all the electrons."}, "notes": ["Sites are numbered by element in the order of the structure's list, and are given only where an element's atoms differ by 0.05 e or more.", "A Bader charge is not an oxidation state: in a salt it's usually smaller, and in an alloy it also counts how the atoms share the space.", "Our own script averages the atoms' charges, and gives any maximum of the density on a bond between two like atoms of a non-metal or metalloid to those atoms.", "Electrons between the atoms, as in an electride, count as an atom's unless the density has a maximum there."], "structure": {"cell": {"a": 8.056, "c": 11.846}, "sites": [["Zr", "6c", 0, 0, 0.3469], ["Ni", "6c", 0, 0, 0.101], ["Ni", "18f", 0.3012, 0, 0], ["Ni", "18h", 0.1643, 0.8357, 0.1807], ["Si", "9d", 0.5, 0, 0.5]], "relaxed_in": "r²SCAN", "starting_structure": "a guess, made by putting other elements into another crystal's structure, and relaxing or resizing it with learned potentials"}, "values": {"mean_charges_e": {"Zr": 1.8, "Ni": -0.34, "Si": 0.39}, "charges_of_unlike_sites_e": {"Ni1": -0.15, "Ni2": -0.34, "Ni3": -0.4}, "mean_basin_volumes_Å3": {"Zr": 13.3, "Ni": 11.7, "Si": 10.5}}, "ground_state": {"method": "r²SCAN", "program": "our DFT code", "energy_above_hull_meV_per_atom": 0, "magnetic_order": "none"}, "run_times": {"this_property": ["Our DFT code, r²SCAN single point with Bader charges (19 atoms, 500 k-points): 26 s on 16 vCPUs (AMD EPYC)."]}}